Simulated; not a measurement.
{"series": "Vacancies, alone or with a guest, diffusing along the (10-14) twin boundary of Al2O3 (corundum)", "what_changes": "the moving element or its charge", "about": "These values are gathered from the members' own records, and the series may have further members that aren't given here. A pair of members is compared in the methods that have both. The methods disagree on it if two put it in opposite orders, each by more than any stated margin, and it's otherwise too close to tell if one is within that margin. Signs are counted likewise. A percentage is null where the mean size is within the margin. Agreement between methods doesn't show that they're right.", "quantities": [{"quantity": "migration barrier in the easiest direction, in eV", "methods_and_checks": ["r²SCAN forms and saddles in the DFT code, from a learned potential's search, with the other methods as single points on those structures, scaled to their own lattices. They're at 0 K, with one defect in a small periodic cell. Each migration barrier counts from the lowest state in its own cell, so a boundary that binds the mover can have a higher one than the crystal and still carry more. A migration barrier leaves out the cost of forming the defect. A charged cell has no correction for its images. No antisites were sought. DD-PBE0 is a dielectric-dependent hybrid, whose share of exact exchange, 0.322, is one over r²SCAN's electronic permittivity of the host. This sort missed its lab check, of migration barriers in oxides. The mean error of r²SCAN was 2.69 eV for 6 measured activation energies, none in HfO₂ (75% of their size, with all of ours too low). Differences between movers in one oxide were off by 2.33 eV, or 166% of their measured size. A measured one can include the cost of forming the defect, which a migration barrier doesn't."], "members": [{"member": "the O vacancy, at charge +2", "note": "For the O vacancy, at the boundary: the two grains differ in potential, which draws its charge to one side, and which a real boundary's space charge would partly screen.", "r²SCAN": 0.9, "HSE06": 0.87, "DD-PBE0": 0.9, "PBEsol": 0.89}, {"member": "the Al vacancy, at charge -3", "note": "For the Al vacancy, at the boundary: the two grains differ in potential, which draws its charge to one side, and which a real boundary's space charge would partly screen.", "r²SCAN": 1.73, "HSE06": 1.73, "DD-PBE0": 1.77, "PBEsol": 1.66}, {"member": "Cr in place of Al, with one Al vacancy, at charge -3", "note": "For Cr in place of Al, with one Al vacancy, at the boundary: the two grains differ in potential, which draws its charge to one side, and which a real boundary's space charge would partly screen.", "r²SCAN": 2.46, "HSE06": 2.34, "DD-PBE0": 2.43, "PBEsol": 2.2}], "agreement": {"margin": 0.05, "all methods": {"on_each_member's_sign": {"agree": 3, "disagree": 0}, "on_each_pair's_order": {"agree": 3, "disagree": 0}}, "HSE06 against r²SCAN": {"on_each_member's_sign": {"agree": 3, "disagree": 0}, "on_each_pair's_order": {"agree": 3, "disagree": 0}, "mean_difference": -0.05, "mean_absolute_difference_as_percent_of_the_mean_size": 2.9, "mean_absolute_difference_in_changes_between_members_as_percent_of_their_mean_size": 7.7}, "DD-PBE0 against r²SCAN": {"on_each_member's_sign": {"agree": 3, "disagree": 0}, "on_each_pair's_order": {"agree": 3, "disagree": 0}, "mean_difference": 0.00333, "mean_absolute_difference_as_percent_of_the_mean_size": 1.4, "mean_absolute_difference_in_changes_between_members_as_percent_of_their_mean_size": 4.5}, "PBEsol against r²SCAN": {"on_each_member's_sign": {"agree": 3, "disagree": 0}, "on_each_pair's_order": {"agree": 3, "disagree": 0}, "mean_difference": -0.113, "mean_absolute_difference_as_percent_of_the_mean_size": 6.7, "mean_absolute_difference_in_changes_between_members_as_percent_of_their_mean_size": 16.0}}}, {"quantity": "migration barrier in the easiest direction less the perfect crystal's, in eV", "methods_and_checks": ["r²SCAN forms and saddles in the DFT code, from a learned potential's search, with the other methods as single points on those structures, scaled to their own lattices. They're at 0 K, with one defect in a small periodic cell. Each migration barrier counts from the lowest state in its own cell, so a boundary that binds the mover can have a higher one than the crystal and still carry more. A migration barrier leaves out the cost of forming the defect. A charged cell has no correction for its images. No antisites were sought. DD-PBE0 is a dielectric-dependent hybrid, whose share of exact exchange, 0.322, is one over r²SCAN's electronic permittivity of the host. This sort missed its lab check, of migration barriers in oxides. The mean error of r²SCAN was 2.69 eV for 6 measured activation energies, none in HfO₂ (75% of their size, with all of ours too low). Differences between movers in one oxide were off by 2.33 eV, or 166% of their measured size. A measured one can include the cost of forming the defect, which a migration barrier doesn't."], "members": [{"member": "the O vacancy, at charge +2", "note": "For the O vacancy, at the boundary: the two grains differ in potential, which draws its charge to one side, and which a real boundary's space charge would partly screen.", "r²SCAN": -0.98, "HSE06": -0.99, "DD-PBE0": -1.0, "PBEsol": -0.96}, {"member": "the Al vacancy, at charge -3", "note": "For the Al vacancy, at the boundary: the two grains differ in potential, which draws its charge to one side, and which a real boundary's space charge would partly screen.", "r²SCAN": -0.47, "HSE06": -0.46, "DD-PBE0": -0.47, "PBEsol": -0.46}, {"member": "Cr in place of Al, with one Al vacancy, at charge -3", "note": "For Cr in place of Al, with one Al vacancy, at the boundary: the two grains differ in potential, which draws its charge to one side, and which a real boundary's space charge would partly screen.", "r²SCAN": -0.54, "HSE06": -0.63, "DD-PBE0": -0.6, "PBEsol": -0.72}], "agreement": {"margin": 0.05, "all methods": {"on_each_member's_sign": {"agree": 3, "disagree": 0}, "on_each_pair's_order": {"agree": 3, "disagree": 0}}, "HSE06 against r²SCAN": {"on_each_member's_sign": {"agree": 3, "disagree": 0}, "on_each_pair's_order": {"agree": 3, "disagree": 0}, "mean_difference": -0.03, "mean_absolute_difference_as_percent_of_the_mean_size": 5.5, "mean_absolute_difference_in_changes_between_members_as_percent_of_their_mean_size": 19.6}, "DD-PBE0 against r²SCAN": {"on_each_member's_sign": {"agree": 3, "disagree": 0}, "on_each_pair's_order": {"agree": 3, "disagree": 0}, "mean_difference": -0.0267, "mean_absolute_difference_as_percent_of_the_mean_size": 4.0, "mean_absolute_difference_in_changes_between_members_as_percent_of_their_mean_size": 11.8}, "PBEsol against r²SCAN": {"on_each_member's_sign": {"agree": 3, "disagree": 0}, "on_each_pair's_order": {"agree": 3, "disagree": 0}, "mean_difference": -0.05, "mean_absolute_difference_as_percent_of_the_mean_size": 10.6, "mean_absolute_difference_in_changes_between_members_as_percent_of_their_mean_size": 39.2}}}]}